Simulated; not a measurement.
{"material": "Pnma NiGe(011) on I4/mmm Bi₂O₂Se(112)", "family": "metals on semiconductors and insulators", "design": {"substrate": "Bi2O2Se", "film": "NiGe", "fit": 1}, "method": "One abrupt interface between two stoichiometric slabs in vacuum, at 0 K, with the film strained to the substrate. Indices are on the axes of each space group's standard setting. Each crystal was relaxed beforehand in r²SCAN+rVV10 in VASP. The learned potential PET-MAD ranked its faces and endings, and with D3 chose the arrangement, and but for magnetic metals and some other magnets set the film's thinning and inner displacements and each slab's far face, which DFT holds as they are. r²SCAN+rVV10 in our DFT code (PAW, 480 eV, dipole correction) relaxed up to 6 Å on each side of the interface, and the same atoms of each slab alone, for up to three pairs of endings. The values are those of the pair with the highest work of separation less the cost of its two cuts, which is the potential's less what the bare slabs gain in DFT. Band edges are those of the unstrained bulk crystals in HSE06, plus any spin–orbit shift, lined up by the atoms' potentials in each slab's middle, and followed to the interface along any field there. The spin–orbit shifts of Bi₂O₂Se are HSE06's own, on that build. They're how far the whole zone's edges move, against the mean potential, when the coupling is turned on.", "check_against_measurements": {"summary": "The barriers were compared with published measurements on 249 pairs, whatever face was measured and with a pair's two barriers related by its measured gap, and were 0.45 eV off for electrons and 0.53 for holes (root mean square), with the largest misses on wide gaps. Their differences between two substrates under one metal beat predicting none, though for electrons only narrowly without the gaps of over 5 eV, but those between two metals on one substrate didn't: they were 0.44 eV off against 0.38, though 70% of those measured at 0.2 eV or more had the right sign. The works were compared with those of 62 pairs, mostly from liquid drops on ceramics or glass and then raised by 28% (the median by which the solid metals' calculated surface energies exceed their liquids' measured surface tensions), and were 0.76 J/m² too high on average, most of all on nitrides, SiC and diamond, and their differences were worse than predicting none (1.04 against 0.54 J/m²). The dipole is unchecked. Where two metals' barriers were calculated to differ by 0.65 eV or more, the measured difference was typically a third of that, so a ranking of metals is the calculation's, and may not hold in real contacts. The 25 electron barriers that were calculated at 0.6 eV or less, with 1.5 eV or more for holes, were 0.5 eV too low on average. About a fifth of the library was added after this comparison: most of its magnets, ordered alloys and semimetals, every crystal of over 24 atoms, and those with Pr, Nd or a noble gas. Eleven electron barriers with those metals, seven of them Cr's, were then 0.77 eV off, or 0.43 without Cr on BN, which was 2.2 eV too low. Three more were stopped unfinished.", "properties": {"electron barrier": {"bar": "missed, with an error in a change of substrate of 0.63 eV, against a bar of 0.40 and 1.31 for predicting no change", "least_change_taken_as_resolved": "0.65 eV"}, "hole barrier": {"bar": "missed, with an error in a change of substrate of 0.80 eV, against a bar of 0.40 and 1.71 for predicting no change", "least_change_taken_as_resolved": "0.8 eV"}}, "failed": {"a barrier's change between two metals on one substrate": "an error of 0.44 eV, against a bar of 0.40 and 0.38 for predicting no change", "work of separation": "an error in a change of 1.04 J/m², against a bar of 0.45 and 0.54 for predicting no change"}}, "known_limit": "Against measurements of liquid metals on crystals with a gap, this method's works of separation did worse than predicting no change. They are those of ideal, clean faces, and can be many times the measured ones, above all on diamond, SiC and nitrides. Our DFT code often warns that a k-mesh, which is shifted off Γ, lacks the crystal's symmetry. For 107 bulk crystals with that warning, the HSE06 gaps were within 0.1 eV of VASP's. Its effect on the slabs is untested.", "warnings": ["Nothing tests how far the two crystals would react in time, or whether this interface could be grown. Other faces, endings or oxygen contents can give very different values."], "caution": "Some of these results are doubtful; see the notes after them.", "substrate": {"formula": "Bi2O2Se", "space_group": "I4/mmm", "lattice_lengths_A": [3.884, 3.884, 12.224], "face": "(112)", "cells_in_the_ending": 1, "outer_planes_before_relaxing": "Bi, O₂Se at 0.7 Å, Bi at 1.5 Å, Bi at 2.5 Å", "on_the_relaxed_bare_face": "each element's outermost atom lies at a depth of 0.0 Å for Bi, 0.3 Å for O and 0.4 Å for Se", "hse06_gap_eV": 0.86, "r2scan_rvv10_gap_without_spin_orbit_coupling_eV": 0.85, "spin_orbit_coupling_included": true, "bare_ionisation_energy_eV": 5.27, "bare_electron_affinity_eV": 4.41}, "film": {"formula": "NiGe", "space_group": "Pnma", "lattice_lengths_A": [5.315, 3.426, 5.777], "face": "(011)", "cells_in_the_ending": 1, "outer_planes_before_relaxing": "Ge₂, Ni₂ at 0.8 Å, Ni₂ at 1.2 Å, Ge₂ at 2.0 Å", "on_the_relaxed_bare_face": "each element's outermost atom lies at a depth of 0.0 Å for Ge and 0.9 Å for Ni", "note": "The lattice lengths are the unstrained crystal's, and the bare levels the strained film's.", "bare_work_function_eV": 4.75}, "fit": "1 cell of NiGe(011) on 1 of Bi₂O₂Se(112), with [100] along [1-10], in 36.8 Å² and 77 atoms; the film is strained by +3.4% and −0.2% in the plane and −1.8% along its normal", "values": {"electron_barrier_eV": null, "hole_barrier_eV": null, "work_of_separation_J_per_m2": 1.33, "shortest_distance_across_A": 1.85, "interface_dipole_eV": null}, "standard_errors": {"electron_barrier_eV": null, "hole_barrier_eV": null, "interface_dipole_eV": null}, "definitions": {"electron_barrier_eV": "The substrate's conduction edge less the Fermi level.", "hole_barrier_eV": "The Fermi level less the substrate's valence edge.", "work_of_separation_J_per_m2": "The energy to part the interface into two relaxed slabs, with the film still strained.", "shortest_distance_across_A": "The shortest distance between an atom of the substrate and one of the film.", "interface_dipole_eV": "How far joining raises the film's levels against the substrate's, from where a common vacuum level puts them.", "standard_errors": "Rough allowances for tied endings, a field in a slab, charge in r²SCAN's bands or a semimetal's gap on the k-mesh. They aren't statistical, and leave out the method's own error."}, "search": ["the learned potential PET-MAD, with D3's dispersion, relaxed 32 placings, and has a work of separation of 1.35 J/m² for this one", "Bi₂O₂Se ends, before relaxing and in one cell of its face, in Bi, O₂Se at 0.7 Å, Bi at 1.5 Å, Bi at 2.5 Å", "NiGe ends, before relaxing and in one cell of its face, in Ge₂, Ni₂ at 0.8 Å, Ni₂ at 1.2 Å, Ge₂ at 2.0 Å"], "other_endings": [], "bonding": "shortest distance across 1.85 Å (Ge–O, the film's atom first); contacts within 1.17 times their covalent radii and 0.7 Å of both atoms' shortest: Ge–O 2.7 per nm² at 1.85 Å, Ge–Se 2.7 per nm² at 2.41 Å, Ni–Bi 5.4 per nm² at 2.67–2.76 Å", "structure": {"cell_A": [[5.494, 0.0, 0.0], [0.0, 6.701, 0.0], [0.0, 0.0, 46.08]], "symbols": "Bi O O Se Bi Bi O O Se Bi Bi O O Se Bi Bi O O Se Bi Bi O O Se Bi Bi O O Se Bi Bi O O Se Bi Bi O O Se Bi Bi O O Se Bi Ge Ge Ni Ni Ni Ni Ge Ge Ge Ge Ni Ni Ni Ni Ge Ge Ge Ge Ni Ni Ni Ni Ge Ge Ge Ge Ni Ni Ni Ni Ge Ge", "substrate_atoms": 45, "positions_from_the_learned_potential_A": [[2.74, 0.8, 6.68], [4.05, 5.79, 7.01], [1.43, 5.79, 7.02], [5.49, 2.23, 7.04], [2.74, 4.15, 7.65], [5.49, 6.31, 8.6], [1.4, 4.52, 9.42], [4.09, 4.52, 9.42], [2.75, 1.18, 9.4], [0.0, 2.85, 10.1], [2.75, 5.12, 11.2], [4.12, 3.41, 11.93], [1.37, 3.41, 11.93], [5.49, 0.05, 11.93], [2.75, 1.69, 12.67], [5.49, 3.99, 13.7], [1.37, 2.28, 14.44], [4.12, 2.28, 14.44], [2.75, 5.63, 14.44], [5.49, 0.57, 15.18], [2.75, 2.87, 16.21], [4.12, 1.15, 16.95], [1.37, 1.15, 16.95], [5.49, 4.5, 16.95], [2.75, 6.14, 17.68], [5.49, 1.74, 18.72], [1.37, 0.03, 19.45], [4.12, 0.03, 19.45], [2.75, 3.38, 19.45], [5.49, 5.01, 20.19], [2.75, 0.61, 21.22], [4.12, 5.6, 21.96], [1.37, 5.6, 21.96], [5.49, 2.25, 21.96], [2.73, 3.88, 22.72], [5.47, 6.28, 23.63], [1.39, 4.48, 24.54], [4.12, 4.55, 24.46], [2.78, 1.12, 24.39], [5.43, 2.85, 25.28], [2.75, 5.1, 26.21], [3.97, 3.39, 26.83], [1.27, 3.37, 27.26], [5.39, 0.02, 26.76], [2.93, 1.68, 27.71], [3.49, 4.81, 39.4], [2.74, 1.46, 39.4], [4.44, 2.8, 38.58], [1.79, 6.16, 38.58], [4.39, 0.12, 38.34], [1.83, 3.47, 38.34], [0.05, 4.83, 37.74], [0.68, 1.48, 37.73], [3.42, 3.34, 36.57], [2.81, 6.69, 36.57], [4.54, 1.36, 35.87], [1.68, 4.71, 35.88], [4.49, 5.29, 35.56], [1.73, 1.94, 35.56], [0.05, 3.33, 34.75], [0.68, 6.68, 34.75], [3.42, 1.68, 33.79], [2.8, 5.02, 33.79], [4.49, 6.41, 32.99], [1.74, 3.05, 32.96], [4.43, 3.64, 32.65], [1.78, 0.29, 32.66], [0.05, 1.68, 31.96], [0.66, 5.02, 31.98], [3.44, 0.14, 30.86], [2.79, 3.54, 30.81], [4.58, 4.89, 30.16], [1.69, 1.55, 30.17], [4.48, 2.16, 29.9], [1.74, 5.5, 29.98], [0.06, 0.15, 29.16], [0.65, 3.54, 29.02]], "relaxed_positions_A": [[2.74, 0.8, 6.68], [4.05, 5.79, 7.01], [1.43, 5.79, 7.02], [5.49, 2.23, 7.04], [2.74, 4.15, 7.65], [5.49, 6.31, 8.6], [1.4, 4.52, 9.42], [4.09, 4.52, 9.42], [2.75, 1.18, 9.4], [0.0, 2.85, 10.1], [2.75, 5.12, 11.2], [4.12, 3.41, 11.93], [1.37, 3.41, 11.93], [5.49, 0.05, 11.93], [2.75, 1.69, 12.67], [5.49, 3.99, 13.7], [1.37, 2.28, 14.44], [4.12, 2.28, 14.44], [2.75, 5.63, 14.44], [5.49, 0.57, 15.18], [2.75, 2.87, 16.21], [4.12, 1.15, 16.95], [1.37, 1.15, 16.95], [5.49, 4.5, 16.95], [2.75, 6.14, 17.68], [5.49, 1.74, 18.72], [1.37, 0.03, 19.45], [4.12, 0.03, 19.45], [2.75, 3.38, 19.45], [5.49, 5.01, 20.19], [2.75, 0.61, 21.22], [4.12, 5.6, 21.96], [1.37, 5.6, 21.96], [5.49, 2.25, 21.96], [2.73, 3.9, 22.76], [5.46, 6.3, 23.62], [1.41, 4.49, 24.56], [4.13, 4.57, 24.46], [2.8, 1.09, 24.38], [5.44, 2.89, 25.33], [2.76, 5.17, 26.21], [3.95, 3.44, 26.82], [1.27, 3.39, 27.31], [5.38, 0.02, 26.77], [2.98, 1.73, 27.79], [3.49, 4.8, 39.46], [2.73, 1.45, 39.46], [4.43, 2.79, 38.63], [1.78, 6.14, 38.63], [4.39, 0.11, 38.39], [1.83, 3.46, 38.39], [0.04, 4.82, 37.79], [0.68, 1.47, 37.79], [3.41, 3.32, 36.63], [2.8, 6.68, 36.63], [4.54, 1.35, 35.93], [1.68, 4.7, 35.93], [4.48, 5.28, 35.61], [1.73, 1.93, 35.61], [0.04, 3.32, 34.81], [0.68, 6.67, 34.81], [3.41, 1.69, 33.84], [2.79, 5.03, 33.84], [4.49, 6.42, 33.04], [1.73, 3.07, 33.0], [4.42, 3.65, 32.71], [1.77, 0.31, 32.71], [0.04, 1.69, 32.01], [0.65, 5.03, 32.02], [3.44, 0.14, 30.89], [2.77, 3.56, 30.83], [4.58, 4.9, 30.19], [1.68, 1.56, 30.23], [4.48, 2.17, 29.96], [1.71, 5.52, 30.03], [0.06, 0.17, 29.17], [0.64, 3.53, 29.05]], "largest_force_eV_per_A": 0.076}, "notes_on_the_results": {"warnings": ["The Fermi level has reached r²SCAN's own conduction band, whose carriers hold it back, so the barriers are less sure. The edges are read just behind the relaxed atoms.", "The comparison with measurements had no search of the whole zone, and took every spin–orbit shift from r²SCAN, so it doesn't test how the edges of Bi₂O₂Se are found here."], "why_null": "Values of electron_barrier_eV, hole_barrier_eV and interface_dipole_eV that aren't known to be sound are left out."}, "run_times": ["structure search with the learned potential PET-MAD and D3 (77 atoms): 163 s on 16 vCPUs (AMD EPYC).", "r²SCAN+rVV10 potentials and edges of a bulk crystal in our DFT code (5 atoms): 5 s on 16 vCPUs (AMD EPYC).", "HSE06 band edges of a bulk crystal in our DFT code (5 atoms): 6 s on 16 vCPUs (AMD EPYC).", "r²SCAN+rVV10 relaxation of a slab in our DFT code, 3 runs (32 to 77 atoms): 75 to 492 s each on 16 vCPUs (Intel Xeon).", "r²SCAN+rVV10 single point of a slab in our DFT code, 3 runs (32 to 77 atoms): 26 to 288 s each on 16 vCPUs (AMD EPYC, Intel Xeon).", "HSE06 band edges of Bi₂O₂Se, at listed points and over the zone, in our DFT code (5 atoms): 14 s on 16 vCPUs (AMD EPYC).", "HSE06 band edges of Bi₂O₂Se over the zone, without and with spin–orbit coupling, each started from r²SCAN, in our DFT code (5 atoms): 34 s on 16 vCPUs (Intel Xeon)."]}